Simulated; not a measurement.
{"material": "R3m BaTiO₃(11-20) on Fm-3m Na₂Se(110)", "family": "junctions of semiconductors and insulators", "design": {"substrate": "Na2Se", "film": "BaTiO3 R3m", "fit": 1}, "method": "One abrupt interface between two stoichiometric slabs in vacuum, at 0 K, with the film strained to the substrate. Indices are on the axes of each space group's standard setting. Each crystal was relaxed beforehand in r²SCAN+rVV10 in VASP. The learned potential PET-MAD ranked its faces and endings, and with D3 chose the arrangement, and but for magnetic metals and some other magnets set the film's thinning and inner displacements and each slab's far face, which DFT holds as they are. r²SCAN+rVV10 in our DFT code (PAW, 480 eV, dipole correction) relaxed up to 6 Å on each side of the interface, and the same atoms of each slab alone, for up to three pairs of endings. The values are those of the pair with the highest work of separation less the cost of its two cuts, which is the potential's less what the bare slabs gain in DFT. Band edges are those of the unstrained bulk crystals in HSE06, plus any spin–orbit shift from r²SCAN in VASP, lined up by the atoms' potentials in each slab's middle, and followed to the interface along any field there.", "check_against_measurements": {"summary": "The valence offsets were compared with published measurements on 103 pairs, whatever face was measured, and the conduction offsets on 40, many of them derived from measured gaps. They were 0.91 and 0.93 eV off (root mean square). Half of the valence offsets were within 0.38 eV, but 19 missed by over 1 eV, and the worst by 3.9 eV. Sorted afterwards, those with a face that is said to be made neutral by a partly filled plane, or with a warning of a field, did no better than predicting no change, and those with a gap of over 6 eV were about 1.2 eV off. The work and the dipole are unchecked. About a fifth of the library was added after this comparison: most of its magnets, ordered alloys and semimetals, every crystal of over 24 atoms, and those with Pr, Nd or a noble gas.", "properties": {"valence offset": {"bar": "missed, with a mean error in a change of 0.92 eV, against a bar of 0.35 and 1.76 for predicting no change", "least_change_taken_as_resolved": "0.95 eV"}, "conduction offset": {"bar": "missed, with a mean error in a change of 0.70 eV, against a bar of 0.35 and 1.42 for predicting no change", "least_change_taken_as_resolved": "0.95 eV"}}}, "known_limit": "Our DFT code often warns that a k-mesh, which is shifted off Γ, lacks the crystal's symmetry. For 107 bulk crystals with that warning, the HSE06 gaps were within 0.1 eV of VASP's. Its effect on the slabs is untested.", "warnings": ["Nothing tests how far the two crystals would react in time, or whether this interface could be grown. Other faces, endings or oxygen contents can give very different values."], "caution": "Some of these results are doubtful; see the notes after them.", "substrate": {"formula": "Na2Se", "space_group": "Fm-3m", "lattice_lengths_A": [6.736, 6.736, 6.736], "face": "(110)", "cells_in_the_ending": 1, "outer_planes_before_relaxing": "Na₂Se, Na₂Se at 2.4 Å", "on_the_relaxed_bare_face": "each element's outermost atom lies at a depth of 0.0 Å for Se and 0.0 Å for Na", "hse06_gap_eV": 2.95, "r2scan_rvv10_gap_without_spin_orbit_coupling_eV": 2.66, "spin_orbit_coupling_included": true, "bare_ionisation_energy_eV": 5.27, "bare_electron_affinity_eV": 2.33}, "film": {"formula": "BaTiO3", "space_group": "R3m", "lattice_lengths_A": [5.654, 5.654, 6.944], "face": "(11-20)", "cells_in_the_ending": 1, "outer_planes_before_relaxing": "O, BaTiO at 1.4 Å, O₂ at 2.8 Å (the cut goes through a plane of O₂, and leaves it partly filled, with O)", "on_the_relaxed_bare_face": "each element's outermost atom lies at a depth of 0.0 Å for O, 1.1 Å for Ba and 1.3 Å for Ti", "note": "The lattice lengths are the unstrained crystal's, and the bare levels the strained film's.", "hse06_gap_eV": 3.67, "r2scan_rvv10_gap_without_spin_orbit_coupling_eV": 2.6, "spin_orbit_coupling_included": true, "bare_ionisation_energy_eV": 7.36, "bare_electron_affinity_eV": 3.7}, "fit": "3 cells of BaTiO₃(11-20) on 2 of Na₂Se(110), with [0001] along [001], in 64.2 Å² and 153 atoms; the film is strained by −2.7% and −3.0% in the plane and +1.7% along its normal", "values": {"valence_offset_eV": -1.35, "conduction_offset_eV": -0.63, "work_of_separation_J_per_m2": 1.02, "shortest_distance_across_A": 2.21, "interface_dipole_eV": 0.74, "alignment": "staggered (type II), with the lower conduction edge in BaTiO₃ and the higher valence edge in Na₂Se"}, "standard_errors": {}, "definitions": {"valence_offset_eV": "The film's valence edge less the substrate's.", "conduction_offset_eV": "The film's conduction edge less the substrate's.", "work_of_separation_J_per_m2": "The energy to part the interface into two relaxed slabs, with the film still strained.", "shortest_distance_across_A": "The shortest distance between an atom of the substrate and one of the film.", "interface_dipole_eV": "How far joining raises the film's levels against the substrate's, from where a common vacuum level puts them."}, "search": ["the learned potential PET-MAD, with D3's dispersion, relaxed 32 placings, and has a work of separation of 1.10 J/m² for this one", "Na₂Se ends, before relaxing and in one cell of its face, in Na₂Se, Na₂Se at 2.4 Å", "BaTiO₃ ends, before relaxing and in one cell of its face, in O, BaTiO at 1.4 Å, O₂ at 2.8 Å (the cut goes through a plane of O₂, and leaves it partly filled, with O)"], "other_endings": [], "bonding": "shortest distance across 2.21 Å (O–Na, the film's atom first); contacts within 1.17 times their covalent radii and 0.7 Å of both atoms' shortest: O–Na 7.8 per nm² at 2.21–2.29 Å, Ti–Se 1.6 per nm² at 2.98 Å, Ba–Se 6.2 per nm² at 3.33–3.67 Å", "structure": {"cell_A": [[0.0, 6.736, 0.0], [-9.526, 0.0, 0.0], [0.0, 0.0, 51.2]], "symbols": "Na Na Se Na Na Se Na Na Se Na Na Se Na Na Se Na Na Se Na Na Se Na Na Se Na Na Se Na Na Se Na Na Se Na Na Se Na Na Se Na Na Se Na Na Se Na Na Se O Ba Ti O O O Ba Ti O O O Ba Ti O O O Ba Ti O O O Ba Ti O O O Ba Ti O O O Ba Ti O O O Ba Ti O O O Ba Ti O O O Ba Ti O O O Ba Ti O O O Ba Ti O O O Ba Ti O O O Ba Ti O O O Ba Ti O O O Ba Ti O O O Ba Ti O O O Ba Ti O O O Ba Ti O O O Ba Ti O O O Ba Ti O O", "substrate_atoms": 48, "positions_from_the_learned_potential_A": [[-4.76, 4.9, 6.64], [-4.76, 1.82, 6.63], [-2.38, 3.36, 6.64], [-2.38, 1.7, 8.97], [-2.38, 5.04, 8.97], [-4.76, 0.0, 8.88], [-4.76, 5.05, 11.33], [-4.76, 1.68, 11.33], [-2.38, 3.37, 11.33], [-2.38, 1.68, 13.71], [-2.38, 5.05, 13.71], [-4.76, 0.0, 13.71], [-4.76, 5.05, 16.09], [-4.76, 1.68, 16.09], [-2.38, 3.37, 16.09], [-2.38, 1.68, 18.48], [-2.38, 5.05, 18.48], [-4.76, 0.0, 18.48], [-4.79, 5.07, 20.82], [-4.73, 1.7, 20.86], [-2.39, 3.31, 20.78], [-2.07, 1.84, 23.37], [-2.68, 4.92, 23.04], [-4.64, 0.29, 23.39], [-9.52, 4.9, 6.64], [-9.52, 1.82, 6.63], [-7.14, 3.36, 6.64], [-7.14, 1.7, 8.97], [-7.15, 5.04, 8.97], [-0.0, 0.0, 8.88], [0.0, 5.05, 11.33], [0.0, 1.68, 11.33], [-7.14, 3.37, 11.33], [-7.14, 1.68, 13.71], [-7.14, 5.05, 13.71], [0.0, 0.0, 13.71], [0.0, 5.05, 16.09], [0.0, 1.68, 16.09], [-7.14, 3.37, 16.09], [-7.14, 1.68, 18.48], [-7.14, 5.05, 18.48], [0.0, 0.0, 18.48], [-0.05, 4.95, 20.88], [-9.49, 1.56, 20.95], [-7.15, 3.43, 20.78], [-6.88, 2.38, 23.26], [-7.12, 5.65, 23.33], [-0.3, 6.33, 23.41], [-5.14, 6.16, 44.57], [-5.94, 1.67, 43.52], [-5.83, 5.19, 43.28], [-7.61, 6.03, 43.4], [-5.16, 6.13, 41.88], [-6.78, 3.83, 41.96], [-7.53, 6.16, 40.46], [-7.52, 2.82, 40.5], [-5.93, 1.67, 40.49], [-6.72, 3.92, 39.03], [-5.13, 6.17, 39.1], [-5.97, 1.63, 37.62], [-6.02, 4.95, 37.62], [-7.5, 6.16, 37.63], [-5.13, 6.17, 36.16], [-6.72, 3.92, 36.22], [-7.56, 6.12, 34.75], [-7.6, 2.7, 34.74], [-5.91, 1.67, 34.75], [-6.72, 3.92, 33.28], [-5.13, 6.17, 33.35], [-5.97, 1.63, 31.87], [-6.02, 4.95, 31.87], [-7.5, 6.16, 31.88], [-5.15, 6.15, 30.39], [-6.72, 3.9, 30.46], [-7.55, 6.13, 28.98], [-7.62, 2.72, 29.04], [-5.94, 1.66, 28.98], [-6.8, 3.88, 27.57], [-5.13, 6.17, 27.53], [-5.92, 1.65, 26.17], [-6.05, 4.86, 26.23], [-7.52, 6.18, 26.11], [-6.58, 4.04, 24.76], [-8.31, 1.67, 44.57], [-9.11, 3.91, 43.52], [-9.0, 0.7, 43.28], [-1.26, 1.54, 43.4], [-8.33, 1.64, 41.88], [-0.43, 6.07, 41.96], [-1.18, 1.67, 40.46], [-1.17, 5.07, 40.5], [-9.1, 3.91, 40.49], [-0.37, 6.17, 39.03], [-8.31, 1.68, 39.1], [-9.14, 3.87, 37.62], [-9.19, 0.46, 37.62], [-1.15, 1.67, 37.63], [-8.3, 1.68, 36.16], [-0.37, 6.17, 36.22], [-1.21, 1.63, 34.75], [-1.25, 4.95, 34.74], [-9.09, 3.92, 34.75], [-0.37, 6.17, 33.28], [-8.31, 1.68, 33.35], [-9.14, 3.87, 31.87], [-9.19, 0.46, 31.87], [-1.15, 1.67, 31.88], [-8.31, 1.65, 30.42], [-0.37, 6.16, 30.45], [-1.2, 1.64, 29.01], [-1.15, 5.05, 29.0], [-9.1, 3.89, 29.06], [-0.41, 6.06, 27.56], [-8.36, 1.66, 27.61], [-9.18, 4.01, 25.81], [-9.02, 0.73, 26.05], [-1.24, 1.55, 26.11], [-8.25, 1.79, 24.92], [-1.96, 3.92, 44.57], [-2.76, 6.16, 43.52], [-2.65, 2.95, 43.28], [-4.43, 3.79, 43.4], [-1.98, 3.89, 41.88], [-3.61, 1.58, 41.96], [-4.35, 3.92, 40.46], [-4.35, 0.58, 40.5], [-2.75, 6.16, 40.49], [-3.54, 1.68, 39.03], [-1.96, 3.92, 39.1], [-2.79, 6.12, 37.62], [-2.84, 2.7, 37.62], [-4.32, 3.92, 37.63], [-1.95, 3.92, 36.16], [-3.54, 1.68, 36.22], [-4.38, 3.87, 34.75], [-4.43, 0.46, 34.74], [-2.74, 6.16, 34.75], [-3.54, 1.68, 33.28], [-1.96, 3.92, 33.35], [-2.79, 6.12, 31.87], [-2.84, 2.7, 31.87], [-4.32, 3.92, 31.88], [-1.97, 3.9, 30.42], [-3.55, 1.65, 30.45], [-4.36, 3.88, 29.06], [-4.41, 0.47, 28.97], [-2.76, 6.13, 28.99], [-3.57, 1.59, 27.51], [-1.91, 3.88, 27.59], [-2.75, 6.14, 26.15], [-2.7, 2.9, 26.3], [-4.35, 3.9, 26.28], [-2.17, 3.64, 24.76]], "relaxed_positions_A": [[-4.76, 4.9, 6.64], [-4.76, 1.82, 6.63], [-2.38, 3.36, 6.64], [-2.38, 1.7, 8.97], [-2.38, 5.04, 8.97], [-4.76, 0.0, 8.88], [-4.76, 5.05, 11.33], [-4.76, 1.68, 11.33], [-2.38, 3.37, 11.33], [-2.38, 1.68, 13.71], [-2.38, 5.05, 13.71], [-4.76, 0.0, 13.71], [-4.76, 5.05, 16.09], [-4.76, 1.68, 16.09], [-2.38, 3.37, 16.09], [-2.38, 1.68, 18.48], [-2.38, 5.05, 18.48], [-4.76, 0.0, 18.48], [-4.79, 5.07, 20.83], [-4.73, 1.69, 20.88], [-2.39, 3.3, 20.8], [-2.06, 1.85, 23.39], [-2.66, 4.92, 23.06], [-4.65, 0.28, 23.44], [-9.52, 4.9, 6.64], [-9.52, 1.82, 6.63], [-7.14, 3.36, 6.64], [-7.14, 1.7, 8.97], [-7.15, 5.04, 8.97], [-0.0, 0.0, 8.88], [0.0, 5.05, 11.33], [0.0, 1.68, 11.33], [-7.14, 3.37, 11.33], [-7.14, 1.68, 13.71], [-7.14, 5.05, 13.71], [0.0, 0.0, 13.71], [0.0, 5.05, 16.09], [0.0, 1.68, 16.09], [-7.14, 3.37, 16.09], [-7.14, 1.68, 18.48], [-7.14, 5.05, 18.48], [0.0, 0.0, 18.48], [-0.05, 4.96, 20.89], [-9.49, 1.57, 20.95], [-7.15, 3.43, 20.8], [-6.92, 2.35, 23.28], [-7.11, 5.6, 23.31], [-0.29, 6.34, 23.44], [-5.14, 6.17, 44.59], [-5.93, 1.68, 43.55], [-5.82, 5.2, 43.31], [-7.6, 6.04, 43.43], [-5.15, 6.14, 41.91], [-6.78, 3.84, 41.99], [-7.52, 6.17, 40.49], [-7.52, 2.83, 40.53], [-5.92, 1.68, 40.52], [-6.71, 3.93, 39.06], [-5.13, 6.18, 39.13], [-5.97, 1.64, 37.65], [-6.01, 4.96, 37.65], [-7.5, 6.17, 37.65], [-5.13, 6.18, 36.18], [-6.72, 3.93, 36.25], [-7.55, 6.13, 34.77], [-7.6, 2.71, 34.77], [-5.91, 1.68, 34.78], [-6.71, 3.93, 33.31], [-5.13, 6.18, 33.37], [-5.97, 1.64, 31.9], [-6.01, 4.96, 31.9], [-7.5, 6.17, 31.9], [-5.15, 6.15, 30.42], [-6.73, 3.91, 30.49], [-7.55, 6.13, 29.0], [-7.6, 2.72, 29.06], [-5.95, 1.67, 29.01], [-6.8, 3.89, 27.6], [-5.12, 6.18, 27.56], [-5.92, 1.66, 26.2], [-6.05, 4.87, 26.25], [-7.51, 6.19, 26.15], [-6.59, 4.03, 24.8], [-8.31, 1.68, 44.59], [-9.11, 3.92, 43.55], [-9.0, 0.71, 43.31], [-1.25, 1.55, 43.43], [-8.33, 1.65, 41.91], [-0.43, 6.08, 41.99], [-1.17, 1.68, 40.49], [-1.17, 5.08, 40.53], [-9.1, 3.92, 40.52], [-0.36, 6.18, 39.06], [-8.3, 1.69, 39.13], [-9.14, 3.88, 37.65], [-9.19, 0.47, 37.65], [-1.15, 1.68, 37.65], [-8.3, 1.68, 36.18], [-0.36, 6.18, 36.25], [-1.2, 1.64, 34.77], [-1.25, 4.96, 34.77], [-9.08, 3.93, 34.78], [-0.36, 6.18, 33.31], [-8.3, 1.69, 33.37], [-9.14, 3.88, 31.9], [-9.19, 0.47, 31.9], [-1.15, 1.68, 31.9], [-8.31, 1.66, 30.46], [-0.37, 6.17, 30.47], [-1.2, 1.65, 29.03], [-1.15, 5.05, 29.03], [-9.1, 3.9, 29.09], [-0.41, 6.06, 27.59], [-8.37, 1.66, 27.65], [-9.18, 4.01, 25.85], [-9.02, 0.72, 26.08], [-1.24, 1.56, 26.15], [-8.25, 1.79, 24.96], [-1.96, 3.93, 44.59], [-2.76, 6.17, 43.55], [-2.65, 2.96, 43.31], [-4.43, 3.8, 43.43], [-1.98, 3.89, 41.91], [-3.61, 1.59, 41.99], [-4.35, 3.93, 40.49], [-4.34, 0.59, 40.53], [-2.75, 6.17, 40.52], [-3.54, 1.68, 39.06], [-1.95, 3.93, 39.13], [-2.79, 6.13, 37.65], [-2.84, 2.71, 37.65], [-4.32, 3.93, 37.65], [-1.95, 3.93, 36.18], [-3.54, 1.69, 36.25], [-4.38, 3.88, 34.77], [-4.43, 0.47, 34.77], [-2.73, 6.17, 34.78], [-3.54, 1.68, 33.31], [-1.95, 3.93, 33.37], [-2.79, 6.13, 31.9], [-2.84, 2.71, 31.9], [-4.32, 3.93, 31.9], [-1.97, 3.91, 30.46], [-3.55, 1.66, 30.48], [-4.36, 3.88, 29.08], [-4.4, 0.48, 29.0], [-2.76, 6.14, 29.02], [-3.58, 1.6, 27.55], [-1.91, 3.89, 27.61], [-2.75, 6.13, 26.17], [-2.7, 2.9, 26.32], [-4.36, 3.91, 26.31], [-2.18, 3.65, 24.8]], "largest_force_eV_per_A": 0.055}, "notes_on_the_results": {"warnings": ["The slab of BaTiO₃ carries a field, by which its levels are put 0.31 eV lower at the interface than in its middle. The values are less sure for that.", "BaTiO₃'s bare levels, and so the dipole, are those of its partly filled plane, and may be far from a real surface's. So may the line-up, where the crystals hardly bond.", "The joined cell has rearranged, moving an atom of O in BaTiO₃ by 2.6 Å, and another search could end elsewhere."]}, "run_times": ["structure search with the learned potential PET-MAD and D3 (153 atoms): 548 s on 16 vCPUs (AMD EPYC).", "r²SCAN+rVV10 potentials and edges of a bulk crystal in our DFT code, 2 runs (3 to 5 atoms): 4 to 8 s each on 16 vCPUs (AMD EPYC, Intel Xeon).", "HSE06 band edges of a bulk crystal in our DFT code, 2 runs (3 to 5 atoms): 5 to 6 s each on 16 vCPUs (AMD EPYC).", "r²SCAN+rVV10 relaxation of a slab in our DFT code, 3 runs (48 to 153 atoms): 66 to 631 s each on 16 vCPUs (Intel Xeon).", "r²SCAN+rVV10 single point of a slab in our DFT code, 3 runs (48 to 153 atoms): 29 to 174 s each on 16 vCPUs (Intel Xeon)."]}